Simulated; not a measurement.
{"material": "P6₃/mmc Nd(0001) on Fm-3m RbBr(100)", "family": "metals on semiconductors and insulators", "design": {"substrate": "RbBr", "film": "Nd", "fit": 1}, "method": "One abrupt interface between two stoichiometric slabs in vacuum, at 0 K, with the film strained to the substrate. Indices are on the axes of each space group's standard setting. Each crystal was relaxed beforehand in r²SCAN+rVV10 in VASP. The learned potential PET-MAD ranked its faces and endings, and with D3 chose the arrangement, and but for magnetic metals and some other magnets set the film's thinning and inner displacements and each slab's far face, which DFT holds as they are. r²SCAN+rVV10 in our DFT code (PAW, 480 eV, dipole correction) relaxed up to 6 Å on each side of the interface, and the same atoms of each slab alone, for up to three pairs of endings. The values are those of the pair with the highest work of separation less the cost of its two cuts, which is the potential's less what the bare slabs gain in DFT. Band edges are those of the unstrained bulk crystals in HSE06, plus any spin–orbit shift from r²SCAN in VASP, lined up by the atoms' potentials in each slab's middle, and followed to the interface along any field there.", "check_against_measurements": {"summary": "The barriers were compared with published measurements on 249 pairs, whatever face was measured and with a pair's two barriers related by its measured gap, and were 0.45 eV off for electrons and 0.53 for holes (root mean square), with the largest misses on wide gaps. Their differences between two substrates under one metal beat predicting none, though for electrons only narrowly without the gaps of over 5 eV, but those between two metals on one substrate didn't: they were 0.44 eV off against 0.38, though 70% of those measured at 0.2 eV or more had the right sign. The works were compared with those of 62 pairs, mostly from liquid drops on ceramics or glass and then raised by 28% (the median by which the solid metals' calculated surface energies exceed their liquids' measured surface tensions), and were 0.76 J/m² too high on average, most of all on nitrides, SiC and diamond, and their differences were worse than predicting none (1.04 against 0.54 J/m²). The dipole is unchecked. Where two metals' barriers were calculated to differ by 0.65 eV or more, the measured difference was typically a third of that, so a ranking of metals is the calculation's, and may not hold in real contacts. The 25 electron barriers that were calculated at 0.6 eV or less, with 1.5 eV or more for holes, were 0.5 eV too low on average. About a fifth of the library was added after this comparison: most of its magnets, ordered alloys and semimetals, every crystal of over 24 atoms, and those with Pr, Nd or a noble gas. Eleven electron barriers with those metals, seven of them Cr's, were then 0.77 eV off, or 0.43 without Cr on BN, which was 2.2 eV too low. Three more were stopped unfinished.", "properties": {"electron barrier": {"bar": "missed, with an error in a change of substrate of 0.63 eV, against a bar of 0.40 and 1.31 for predicting no change", "least_change_taken_as_resolved": "0.65 eV"}, "hole barrier": {"bar": "missed, with an error in a change of substrate of 0.80 eV, against a bar of 0.40 and 1.71 for predicting no change", "least_change_taken_as_resolved": "0.8 eV"}}, "failed": {"a barrier's change between two metals on one substrate": "an error of 0.44 eV, against a bar of 0.40 and 0.38 for predicting no change", "work of separation": "an error in a change of 1.04 J/m², against a bar of 0.45 and 0.54 for predicting no change"}}, "known_limit": "Against measurements of liquid metals on crystals with a gap, this method's works of separation did worse than predicting no change. They are those of ideal, clean faces, and can be many times the measured ones, above all on diamond, SiC and nitrides. Our DFT code often warns that a k-mesh, which is shifted off Γ, lacks the crystal's symmetry. For 107 bulk crystals with that warning, the HSE06 gaps were within 0.1 eV of VASP's. Its effect on the slabs is untested.", "warnings": ["The 4f electrons of Nd are held in the core, as for a trivalent atom, by pslibrary's PAW files with an added f projector that was set by agreement with VASP.", "Nothing tests how far the two crystals would react in time, or whether this interface could be grown. Other faces, endings or oxygen contents can give very different values."], "substrate": {"formula": "RbBr", "space_group": "Fm-3m", "lattice_lengths_A": [6.857, 6.857, 6.857], "face": "(100)", "cells_in_the_ending": 1, "outer_planes_before_relaxing": "RbBr, RbBr at 3.4 Å", "on_the_relaxed_bare_face": "each element's outermost atom lies at a depth of 0.0 Å for Br and 0.0 Å for Rb", "hse06_gap_eV": 5.36, "r2scan_rvv10_gap_without_spin_orbit_coupling_eV": 4.85, "spin_orbit_coupling_included": true, "bare_ionisation_energy_eV": 6.38, "bare_electron_affinity_eV": 1.02}, "film": {"formula": "Nd", "space_group": "P6_3/mmc", "lattice_lengths_A": [3.691, 3.691, 11.843], "face": "(0001)", "cells_in_the_ending": 1, "outer_planes_before_relaxing": "Nd, Nd at 3.0 Å", "note": "The lattice lengths are the unstrained crystal's, and the bare levels the strained film's.", "bare_work_function_eV": 3.37}, "fit": "12 cells of Nd(0001) on 6 of RbBr(100), with [11-20] along [01-3], in 141.0 Å² and 120 atoms; the film is strained by +3.3% and −3.5% in the plane and −0.1% along its normal", "values": {"electron_barrier_eV": 0.4, "hole_barrier_eV": 4.96, "work_of_separation_J_per_m2": 0.37, "shortest_distance_across_A": 3.19, "interface_dipole_eV": 1.95}, "standard_errors": {}, "definitions": {"electron_barrier_eV": "The substrate's conduction edge less the Fermi level.", "hole_barrier_eV": "The Fermi level less the substrate's valence edge.", "work_of_separation_J_per_m2": "The energy to part the interface into two relaxed slabs, with the film still strained.", "shortest_distance_across_A": "The shortest distance between an atom of the substrate and one of the film.", "interface_dipole_eV": "How far joining raises the film's levels against the substrate's, from where a common vacuum level puts them."}, "search": ["the learned potential PET-MAD, with D3's dispersion, relaxed 32 placings, and has a work of separation of 0.44 J/m² for this one", "RbBr ends, before relaxing and in one cell of its face, in RbBr, RbBr at 3.4 Å", "Nd ends, before relaxing and in one cell of its face, in Nd, Nd at 3.0 Å", "the potential has no spin, and was given La in place of Nd"], "other_endings": [], "bonding": "shortest distance across 3.19 Å (Nd–Br, the film's atom first); contacts within 1.17 times their covalent radii and 0.7 Å of both atoms' shortest: Nd–Br 5.7 per nm² at 3.19–3.68 Å, Nd–Rb 4.3 per nm² at 3.94–4.09 Å", "structure": {"cell_A": [[4.848, 9.697, 0.0], [-9.697, 9.697, 0.0], [0.0, 0.0, 43.2]], "symbols": "Rb Br Rb Br Rb Br Rb Br Rb Br Rb Br Rb Br Rb Br Rb Br Rb Br Rb Br Rb Br Rb Br Rb Br Rb Br Rb Br Rb Br Rb Br Rb Br Rb Br Rb Br Rb Br Rb Br Rb Br Rb Br Rb Br Rb Br Rb Br Rb Br Rb Br Rb Br Rb Br Rb Br Rb Br Rb Br Rb Br Nd Nd Nd Nd Nd Nd Nd Nd Nd Nd Nd Nd Nd Nd Nd Nd Nd Nd Nd Nd Nd Nd Nd Nd Nd Nd Nd Nd Nd Nd Nd Nd Nd Nd Nd Nd Nd Nd Nd Nd Nd Nd Nd Nd Nd Nd Nd Nd", "substrate_atoms": 72, "positions_from_the_learned_potential_A": [[-2.42, 7.27, 6.82], [-0.0, 14.54, 6.82], [-4.84, 4.86, 10.24], [-2.43, 7.27, 10.25], [-2.42, 7.27, 13.68], [-4.85, 4.85, 13.68], [-4.85, 4.85, 17.11], [-2.42, 7.27, 17.11], [-2.49, 7.3, 20.51], [-0.02, 14.49, 20.6], [-0.01, 14.46, 23.88], [-2.61, 7.57, 24.44], [-2.42, 12.12, 6.82], [-4.85, 9.7, 6.82], [-4.84, 9.71, 10.24], [-2.43, 12.12, 10.25], [-2.42, 12.12, 13.68], [-4.85, 9.7, 13.68], [-4.85, 9.7, 17.11], [-2.42, 12.12, 17.11], [-2.4, 12.03, 20.44], [-4.9, 9.73, 20.76], [-5.24, 9.71, 24.12], [-2.34, 11.89, 24.96], [-7.27, 7.27, 6.82], [-4.85, 14.54, 6.82], [-4.84, 14.55, 10.24], [-2.43, 16.97, 10.25], [-2.42, 16.97, 13.68], [-4.85, 14.54, 13.68], [-4.85, 14.54, 17.11], [-2.42, 16.97, 17.11], [-2.45, 16.95, 20.46], [-4.81, 14.45, 20.55], [-4.79, 14.21, 23.83], [-2.52, 16.73, 23.93], [-7.27, 12.12, 6.82], [4.85, 9.7, 6.82], [-9.69, 9.71, 10.24], [-7.28, 12.12, 10.25], [-7.27, 12.12, 13.68], [0.0, 0.0, 13.68], [0.0, 0.0, 17.11], [-7.27, 12.12, 17.11], [-7.37, 12.13, 20.46], [-4.85, 19.35, 20.67], [-4.88, 19.32, 24.06], [-7.53, 12.23, 23.97], [2.42, 7.27, 6.82], [-0.0, 4.85, 6.82], [0.01, 4.86, 10.24], [2.42, 7.27, 10.25], [2.42, 7.27, 13.68], [0.0, 4.85, 13.68], [0.0, 4.85, 17.11], [2.42, 7.27, 17.11], [2.47, 7.22, 20.45], [-0.06, 4.92, 20.62], [-0.1, 5.13, 23.95], [2.66, 7.05, 23.96], [-2.42, 2.42, 6.82], [-0.0, 9.7, 6.82], [0.01, 9.71, 10.24], [2.42, 12.12, 10.25], [-2.42, 2.42, 13.68], [0.0, 9.7, 13.68], [0.0, 9.7, 17.11], [2.42, 12.12, 17.11], [-2.39, 2.4, 20.46], [0.02, 9.65, 20.74], [0.34, 9.6, 24.09], [-2.31, 2.52, 23.97], [1.4, 7.22, 36.38], [-6.38, 15.85, 33.56], [1.47, 4.74, 30.37], [3.21, 6.48, 27.06], [-0.62, 10.45, 36.38], [1.3, 9.38, 33.56], [-0.96, 8.23, 30.42], [1.36, 9.66, 28.15], [-2.64, 13.68, 36.38], [-0.72, 12.62, 33.56], [-2.77, 11.48, 30.2], [-0.55, 12.77, 27.63], [-4.66, 16.91, 36.38], [-2.74, 15.85, 33.56], [-4.85, 14.94, 30.24], [-2.6, 16.32, 27.05], [-0.21, 3.99, 36.38], [-7.99, 12.62, 33.56], [-0.46, 1.89, 30.31], [-7.73, 12.63, 27.09], [-2.23, 7.22, 36.38], [-0.32, 6.15, 33.56], [-2.48, 4.78, 30.39], [-0.07, 6.17, 28.11], [-4.25, 10.45, 36.38], [-2.34, 9.38, 33.56], [-4.17, 8.16, 30.56], [-2.29, 9.47, 27.14], [-6.27, 13.68, 36.38], [-4.36, 12.62, 33.56], [-6.48, 11.47, 30.45], [-4.21, 13.02, 27.79], [3.02, 10.45, 36.38], [-4.76, 19.08, 33.56], [2.72, 8.1, 30.53], [-9.44, 9.48, 28.17], [-3.85, 3.99, 36.38], [-1.93, 2.92, 33.56], [0.92, 11.65, 30.64], [-1.94, 2.94, 27.07], [-5.87, 7.22, 36.38], [-3.95, 6.15, 33.56], [-1.3, 14.81, 30.14], [-3.54, 6.47, 27.38], [-7.89, 10.45, 36.38], [-5.97, 9.38, 33.56], [-8.01, 8.09, 30.55], [-5.69, 9.47, 28.22]], "relaxed_positions_A": [[-2.42, 7.27, 6.82], [-0.0, 14.54, 6.82], [-4.84, 4.86, 10.24], [-2.43, 7.27, 10.25], [-2.42, 7.27, 13.68], [-4.85, 4.85, 13.68], [-4.85, 4.85, 17.11], [-2.42, 7.27, 17.11], [-2.5, 7.33, 20.63], [-0.01, 14.5, 20.53], [-0.0, 14.45, 23.9], [-2.58, 7.55, 24.23], [-2.42, 12.12, 6.82], [-4.85, 9.7, 6.82], [-4.84, 9.71, 10.24], [-2.43, 12.12, 10.25], [-2.42, 12.12, 13.68], [-4.85, 9.7, 13.68], [-4.85, 9.7, 17.11], [-2.42, 12.12, 17.11], [-2.4, 12.03, 20.58], [-4.92, 9.74, 20.6], [-5.27, 9.65, 24.02], [-2.4, 11.79, 24.7], [-7.27, 7.27, 6.82], [-4.85, 14.54, 6.82], [-4.84, 14.55, 10.24], [-2.43, 16.97, 10.25], [-2.42, 16.97, 13.68], [-4.85, 14.54, 13.68], [-4.85, 14.54, 17.11], [-2.42, 16.97, 17.11], [-2.45, 16.93, 20.51], [-4.81, 14.44, 20.44], [-4.8, 14.15, 23.76], [-2.56, 16.65, 23.92], [-7.27, 12.12, 6.82], [4.85, 9.7, 6.82], [-9.69, 9.71, 10.24], [-7.28, 12.12, 10.25], [-7.27, 12.12, 13.68], [0.0, 0.0, 13.68], [0.0, 0.0, 17.11], [-7.27, 12.12, 17.11], [-7.37, 12.16, 20.52], [-4.85, 19.36, 20.53], [-4.84, 19.3, 23.96], [-7.58, 12.27, 23.94], [2.42, 7.27, 6.82], [-0.0, 4.85, 6.82], [0.01, 4.86, 10.24], [2.42, 7.27, 10.25], [2.42, 7.27, 13.68], [0.0, 4.85, 13.68], [0.0, 4.85, 17.11], [2.42, 7.27, 17.11], [2.48, 7.21, 20.51], [-0.06, 4.93, 20.46], [-0.11, 5.17, 23.82], [2.7, 7.01, 23.92], [-2.42, 2.42, 6.82], [-0.0, 9.7, 6.82], [0.01, 9.71, 10.24], [2.42, 12.12, 10.25], [-2.42, 2.42, 13.68], [0.0, 9.7, 13.68], [0.0, 9.7, 17.11], [2.42, 12.12, 17.11], [-2.39, 2.42, 20.5], [0.04, 9.66, 20.58], [0.31, 9.6, 23.99], [-2.27, 2.55, 23.9], [1.25, 7.35, 36.22], [-6.53, 15.98, 33.41], [1.47, 5.09, 30.39], [3.15, 6.43, 27.08], [-0.77, 10.58, 36.22], [1.14, 9.52, 33.41], [-0.72, 8.41, 30.37], [1.3, 9.53, 27.85], [-2.79, 13.81, 36.22], [-0.88, 12.75, 33.41], [-2.73, 11.53, 30.25], [-0.71, 12.58, 27.53], [-4.81, 17.05, 36.22], [-2.9, 15.98, 33.41], [-4.71, 14.98, 30.38], [-2.79, 16.3, 27.1], [-0.37, 4.12, 36.22], [-8.15, 12.75, 33.41], [-0.31, 2.05, 30.28], [-7.91, 12.72, 27.1], [-2.39, 7.35, 36.22], [-0.47, 6.28, 33.41], [-2.34, 5.08, 30.36], [-0.31, 6.11, 27.79], [-4.41, 10.58, 36.22], [-2.49, 9.52, 33.41], [-4.19, 8.27, 30.49], [-2.42, 9.48, 27.16], [-6.43, 13.81, 36.22], [-4.51, 12.75, 33.41], [-6.38, 11.68, 30.42], [-4.33, 12.95, 27.61], [2.86, 10.58, 36.22], [-4.92, 19.21, 33.41], [2.95, 8.3, 30.47], [-9.58, 9.48, 27.9], [-4.0, 4.12, 36.22], [-2.09, 3.05, 33.41], [0.97, 11.66, 30.49], [-2.07, 2.92, 27.06], [-6.02, 7.35, 36.22], [-4.11, 6.28, 33.41], [-1.21, 14.8, 30.22], [-3.99, 6.31, 27.55], [-8.04, 10.58, 36.22], [-6.13, 9.52, 33.41], [-7.87, 8.29, 30.51], [-5.94, 9.56, 27.95]], "largest_force_eV_per_A": 0.073}, "run_times": ["structure search with the learned potential PET-MAD and D3 (120 atoms): 140 s on 16 vCPUs (AMD EPYC).", "r²SCAN+rVV10 potentials and edges of a bulk crystal in our DFT code (2 atoms): 4 s on 16 vCPUs (AMD EPYC).", "HSE06 band edges of a bulk crystal in our DFT code (2 atoms): 5 s on 16 vCPUs (AMD EPYC).", "r²SCAN+rVV10 relaxation of a slab in our DFT code (120 atoms): 2,797 s on 16 vCPUs (AMD EPYC).", "r²SCAN+rVV10 single point of a slab in our DFT code (120 atoms): 391 s on 60 vCPUs (AMD EPYC).", "r²SCAN+rVV10 relaxation of a slab in our DFT code (72 atoms): 40 s on 16 vCPUs (AMD EPYC).", "r²SCAN+rVV10 single point of a slab in our DFT code (72 atoms): 125 s on 16 vCPUs (AMD EPYC).", "r²SCAN+rVV10 relaxation of a slab in our DFT code (48 atoms): 1,046 s on 16 vCPUs (Intel Xeon).", "r²SCAN+rVV10 single point of a slab in our DFT code (48 atoms): 394 s on 16 vCPUs (Intel Xeon)."]}